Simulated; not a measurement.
{"film": "amorphous Ga₂O₃", "defect": "one added F", "series": "Added F atoms in amorphous Ga₂O₃, from site to site", "method": "Plane-wave PAW DFT in our DFT code, at the one k-point (¼, ¼, ¼) and at the film's own fixed lattice. r²SCAN found the structures, with the middle of a smooth cutoff at 330 eV in the searches and then at 540 eV. HSE06, DD-PBE0 and HISS are single points at those structures, at 510 eV. DD-PBE0 has 1/ε∞ = 0.307 of exact exchange, by the film's calculated ε∞, and HISS is a double range-separated hybrid. An even number of electrons was relaxed without spin, and then tested for a lower magnetic state in r²SCAN, but not in the hybrids. \"HSE06, relaxed\" is no single point, but has each structure converged again in HSE06. At each charge DFT relaxed starting structures about the site. Where a first round of those gave a form of the wanted sort, with an even number of electrons, a learned potential proposed more. The lowest form of that sort was taken, which needn't be the lowest in the cell. Where hops were searched, it then settled, step by step, into any lower minimum that it reaches with its charge kept, either over less than 0.2 eV or, if that minimum is no hop away, by a way no higher than its lowest hop. The film wasn't annealed about it. Only the ion F⁻ was searched, between the film's atoms or in the place of an O that it pushes out. The first starts lay within about 3.5 Å of the chosen O, and were followed wherever they relaxed to. A hop moves the defect by over 1.5 Å, or changes which anions are bonded to each other. It keeps its charge all the way, and in r²SCAN has a barrier back of at least 0.15 eV. Ways on which the charge leaves for a band weren't aimed at, and don't count. A move of under 2.5 Å counts only if the ion both loses a metal and gains one. Changing places with an O was hardly searched. A hop may only cross the void that it's in, and leaving that can take several times as much, so the lowest doesn't show how mobile it is. A hop's barrier is r²SCAN's highest saddle over the start, with no zero-point energy or correction for images. Where it has several, those within 0.1 eV of that one were tested too, and some lower ones, as where its prefactor is large. Its rate adds the waiting time over any of them that lengthens the wait by a quarter or more in some method. An untested one may still be the slowest. A rate is along that one way, and counts no time in any minimum but the start. A hop's end may fall further. A single hop may be undone, so these aren't the activation energies of diffusion. Climbing-image nudged elastic bands (NEBs) ran towards the likeliest neighbouring minima. A saddle was sought at each hump, and any that converged was relaxed down both sides, until saddles, or NEBs with no hump, joined the two ends, or a few rounds had run. The lowest hops found are given, with each sort of end in turn. Rates are from harmonic transition-state theory with quantum modes and no thermal expansion, times Skodje and Truhlar's tunnelling factor for a parabolic barrier. A prefactor is one saddle's rate divided by exp(−barrier/kT), so it includes the zero-point energy, which the barrier leaves out. Every method's rate has r²SCAN's prefactor, in which any other mode within 15 cm⁻¹ of zero counts as 15. The modes are the whole cell's, at the lower cutoff. Structures and charges are r²SCAN's. A way that was still unjoined after a few rounds of NEBs was dropped, unless those put it under every joined hop, in which case more were run. In, Ga and Zn count as bonded to O, F or N within 2.65, 2.35 and 2.5 Å, and to Cl within 0.35 more. Two anions are bonded within 2.1 Å, or 2.3 with Cl. A metal's count of O leaves out an added O₂. Its bond to O is broken or made if it passes that length by 0.15 Å on both sides.", "film's_making": "The film is modelled by 8 cubic, periodic and stoichiometric cells of 180 atoms, with no surface and no hydrogen of their own. A learned potential cooled each from a melt, at 10 K/ps from 1,900 to 700 K, at no pressure. r²SCAN relaxed the cells to zero pressure, though a cube keeps a shear stress of about 1 GPa, and aged them: it put a vacancy (neutral, and +2) or a proton at each O, or a hydride beside each metal atom, relaxed, undid that and relaxed again, and kept any form that was over 0.04 eV lower with no O–O or metal–metal bond. A wider search can still find lower ones. A sputtered or ALD film isn't made so, and its structure may differ.", "known_errors": "At 14 sites of seven such defects in two compositions, r²SCAN's search was repeated with about twice the starts and paths. Two, of F and Cl in an O's place, found lower starts and hadn't ended. Of the others' 14 lowest barriers, eight stayed within 0.05 eV, and six fell, by 3 to 23%, so a lower hop is often missed. Converged again in cells four times as large, in r²SCAN at the lower cutoff, 13 barriers moved by 0.06 eV (root mean square; 4% of their mean), and one of them by about 20%. Another, which moves 26 atoms, didn't converge there. At the same structures, 94 r²SCAN barriers, none of them O₂'s, differed in VASP by 0.05 eV (root mean square; 4% of their mean), and the oxide ion's by 9%. Against the RPA at the same structures, 131 barriers of F, Cl, N₂ and the oxide ion differed by 8% in r²SCAN, 4% in HSE06, 5% in DD-PBE0 and 14% in HISS (root mean squares, over their mean of 1.3 eV). These defects' prefactors weren't tested, and nor was the harmonic approximation.", "lab_check": "We know of no measured barrier or rate that is surely this defect's, so these values are unchecked.", "cell": {"atoms": "Ga72 O108", "side_Å": 12.74, "film's_density_g/cm³": 5.26}, "site": "cell 3, site 104, an O that was chosen at random, apart from its cell's others", "charges": [{"charge": "−1", "start": {"it_is": "a fluoride ion", "its_anions": [{"atom": "F", "its_metals_(and_how_many_O_each_has)": "Ga at 1.95 Å (4 O), Ga at 2.00 Å (4 O)", "Bader_charge_e": -0.79}]}, "search": "21 relaxations at neighbouring places, 23 NEBs and 26 saddles, some of which may be the same", "hops": [{"hop": "F moves to another place", "its_move_Å": 3.21, "its_metals": {"kept": "none", "lost": "Ga2", "gained": "Ga3"}, "saddles_on_the_way": 1, "film's_change": {"furthest_move": "F by 3.21 Å", "move_over_0.5_Å": "1 F and 3 O", "bonds_broken": "1 Ga–O", "bonds_made": "3 Ga–O"}, "saddle": {"its_unstable_mode_moves_most": "F", "its_anions": [{"atom": "F", "its_metals_(and_how_many_O_each_has)": "Ga at 2.09 Å (4 O), Ga at 2.18 Å (4 O), Ga at 2.22 Å (4 O)", "Bader_charge_e": -0.82}], "atoms_within_3.5_Å_of_the_moving_F_xyz": "F 0.00 0.00 0.00; Ga 1.24 1.60 0.54; Ga -1.58 1.35 -0.67; Ga -1.15 -1.86 -0.40; Ga 0.71 -1.14 1.97; O -2.23 -0.36 -0.80; O 1.16 0.66 2.08; O -0.01 2.42 -0.52; O 1.52 -1.78 -0.95; O -0.28 -2.46 1.08; O 2.95 1.74 -0.18; O -0.76 -2.75 -1.95; O -1.35 1.58 2.77", "imaginary_wavenumber_cm⁻¹": 109}, "end": {"it_is": "a fluoride ion", "its_anions": [{"atom": "F", "its_metals_(and_how_many_O_each_has)": "Ga at 1.98 Å (4 O), Ga at 2.10 Å (4 O), Ga at 2.33 Å (4 O)", "Bader_charge_e": -0.81}]}, "end_over_the_start_eV": {"r²SCAN": 0.44, "HSE06": 0.48, "DD-PBE0": 0.52, "HISS": 0.56, "HSE06, relaxed": 0.48}, "barrier_eV": {"r²SCAN": 0.74, "HSE06": 0.73, "DD-PBE0": 0.73, "HISS": 0.75, "HSE06, relaxed": 0.74}, "barrier's_range_across_methods": {"eV": 0.02, "percent_of_their_mean": 2}, "zero-point_change_eV": -0.01, "rates": {"100 °C": {"prefactor_THz": 5.6, "log10_of_the_rate_per_second": {"r²SCAN": 2.8, "HSE06": 2.9, "DD-PBE0": 2.8, "HISS": 2.6, "HSE06, relaxed": 2.8}, "range_in_decades": 0.2}, "250 °C": {"prefactor_THz": 5.4, "log10_of_the_rate_per_second": {"r²SCAN": 5.6, "HSE06": 5.7, "DD-PBE0": 5.7, "HISS": 5.5, "HSE06, relaxed": 5.6}, "range_in_decades": 0.2}, "400 °C": {"prefactor_THz": 5.3, "log10_of_the_rate_per_second": {"r²SCAN": 7.2, "HSE06": 7.2, "DD-PBE0": 7.2, "HISS": 7.1, "HSE06, relaxed": 7.2}, "range_in_decades": 0.1}}}, {"hop": "F moves to another place", "its_move_Å": 3.73, "its_metals": {"kept": "Ga", "lost": "Ga", "gained": "Ga"}, "saddles_on_the_way": 1, "film's_change": {"furthest_move": "F by 3.73 Å", "move_over_0.5_Å": "1 F and 2 O", "bonds_broken": "3 Ga–O", "bonds_made": "2 Ga–O"}, "saddle": {"its_unstable_mode_moves_most": "F", "its_anions": [{"atom": "F", "its_metals_(and_how_many_O_each_has)": "Ga at 1.87 Å (4 O), Ga at 2.13 Å (4 O)", "Bader_charge_e": -0.79}], "atoms_within_3.5_Å_of_the_moving_F_xyz": "F 0.00 0.00 0.00; Ga -1.20 1.30 -0.60; Ga 1.88 0.90 -0.46; O 0.52 1.97 -1.26; O -0.44 -2.33 0.56; O 1.73 0.97 1.43; O -2.57 0.09 -0.21; Ga -2.14 -1.49 0.65; O 2.17 -0.58 -1.69; Ga 0.65 1.56 2.79; O -1.54 -2.09 -1.99; O -1.62 2.81 0.50; Ga -0.40 -3.21 -1.09", "imaginary_wavenumber_cm⁻¹": 66}, "end": {"it_is": "a fluoride ion", "its_anions": [{"atom": "F", "its_metals_(and_how_many_O_each_has)": "Ga at 1.91 Å (4 O), Ga at 2.29 Å (4 O)", "Bader_charge_e": -0.8}]}, "end_over_the_start_eV": {"r²SCAN": 0.42, "HSE06": 0.4, "DD-PBE0": 0.4, "HISS": 0.37, "HSE06, relaxed": 0.4}, "barrier_eV": {"r²SCAN": 0.99, "HSE06": 0.94, "DD-PBE0": 0.92, "HISS": 0.85, "HSE06, relaxed": 0.94}, "barrier's_range_across_methods": {"eV": 0.14, "percent_of_their_mean": 15}, "zero-point_change_eV": 0.03, "rates": {"100 °C": {"prefactor_THz": 1.9, "log10_of_the_rate_per_second": {"r²SCAN": -1.1, "HSE06": -0.4, "DD-PBE0": -0.2, "HISS": 0.8, "HSE06, relaxed": -0.4}, "range_in_decades": 1.9}, "250 °C": {"prefactor_THz": 2.3, "log10_of_the_rate_per_second": {"r²SCAN": 2.8, "HSE06": 3.3, "DD-PBE0": 3.5, "HISS": 4.1, "HSE06, relaxed": 3.3}, "range_in_decades": 1.4}, "400 °C": {"prefactor_THz": 2.4, "log10_of_the_rate_per_second": {"r²SCAN": 4.9, "HSE06": 5.3, "DD-PBE0": 5.5, "HISS": 6.0, "HSE06, relaxed": 5.4}, "range_in_decades": 1.1}}}], "barriers_of_the_other_hops_that_were_found,_in_r²SCAN_at_the_lower_cutoff_eV": [1.33, 1.62, 2.48], "notes": ["r²SCAN's search also met a minimum 0.18 eV under the start, with the defect 3.3 Å away and 13 of the atoms moved by over 0.5 Å. That may be a gain of the film's own."]}], "note_on_the_runs": "A run of rough relaxations has up to four, with the time of all and the steps of the longest.", "run_times": ["rough r²SCAN relaxations of a search, in our DFT code, 6 runs (181 atoms): 167 to 2,016 s each on 4 vCPUs (AMD EPYC, Intel Xeon).", "rough r²SCAN bands, with their saddles and descents, in our DFT code, 23 runs (181 atoms): 248 to 12,623 s each on 4 vCPUs (AMD EPYC, Intel Xeon).", "r²SCAN saddle search and single point, in our DFT code, 2 runs (181 atoms): 237 to 452 s each on 8 vCPUs (AMD EPYC, Intel Xeon).", "single points in HSE06, DD-PBE0, HISS, with the search for lower states, in our DFT code, 4 runs (181 atoms): 42 to 51 s each on one H100.", "HSE06 saddle search and single point, in our DFT code, 2 runs (181 atoms): 25 to 32 s each on one H100.", "r²SCAN relaxation and single point, in our DFT code, 2 runs (181 atoms): 189 to 372 s each on 8 vCPUs (AMD EPYC, Intel Xeon).", "HSE06 relaxation and single point, in our DFT code, 2 runs (181 atoms): 22 to 26 s each on one H100.", "the whole cell's rough r²SCAN force constants, by finite differences, in our DFT code, 3 runs (181 atoms): 238 to 273 s each on one H100."]}